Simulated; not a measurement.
{"property": "how strain changes a point defect's energies", "host": "rhombohedral LaAlO3", "formula": "LaAlO3", "defect": "Hf on a site of Al paired with a vacancy of O", "symbol": "Hf_Al–v_O", "method": "Plane-wave PAW DFT, in a supercell of 160 sites with one k-point away from Γ, Gaussian smearing of 0.01 eV and no symmetry, at 0 K and without vibrations, dispersion or spin–orbit coupling. Each charge starts from its own lowest site, structure and spin, which a search of many sites, rebonded shapes and random moves had found in r²SCAN and HSE06, without strain and with an older build. HSE06 relaxed the atoms to 0.005 eV/Å without strain, and to 0.01 at each strain of the series. DD-r²SCAN and r²SCAN each moved the atoms again, without strain. Each method has its own lattice and elastic constants, and its cutoff's middle is 510 eV in HSE06, 570 eV in DD-r²SCAN and 570 eV in r²SCAN. DD-r²SCAN is a dielectric-dependent global hybrid on r²SCAN, whose 22.6% of exact exchange is the inverse of r²SCAN's optical permittivity. Each relaxed cell was searched for lower electronic states, with an open shell's net spin held. A strained one starts from the unstrained structure and magnetic order, so another form may come lower under strain. Dipoles come from the stress less the perfect supercell's, averaged over the defect's own symmetry. Charged formation energies have Kumagai and Oba's correction, with r²SCAN's static permittivity and its slope in the strain. Their dipoles take the band edge's own slope, in place of the program's estimated offset.", "known_error": "Against measurements, and as a share of their mean size, HSE06 missed the volumes of 12 dopants in Si, Ge, GaAs and diamond by 20% on average, the pressure shifts of 16 levels in Si, Ge, GaAs and InP by 19%, and the traceless dipoles of 6 defects in Si and diamond by 26%, with every clear sign right. Most of those levels' shifts are largely the band's own. No other host was checked, and so no oxide or nitride.", "definitions": "Strain and stress are positive in tension. The conventional cell's a lies along x and its b in the plane of x and y, and tensors are listed as xx, yy, zz, yz, xz and xy. The elastic dipole is minus the formation energy's slope in the strain, with the atoms' chemical potentials fixed. The relaxation volume is that energy's slope in the pressure, where 1 Å³ is 6.24 meV/GPa. It's the crystal's change of volume at a fixed number of sites. An atom's listed neighbours are only its nearest, and may leave out bonds that are over about a tenth longer. So these volumes and the series leave out the new site that a vacancy's atom may take elsewhere, which its formation volume and enthalpy would include. A charged defect's values depend on where its electrons go, and have the Fermi level tied to the valence band's top unless they name the conduction band. Where a strain splits either edge, dipoles and slopes take its mean, while the series takes the highest valence state and the lowest conduction one. Under biaxial strain the crystal is a film on the named plane with a free face, and under uniaxial stress a bar along the named direction with free sides, both by linear elasticity. Slopes are for the printed orientation under each equivalent plane or direction. The series takes at each sign the one that lowers the energy most, as if the defect could turn. Each charge is oriented and turned by itself, so the difference of two charges' printed slopes needn't be a level's. The values hold only for the printed form and its copies under the host's symmetry. Any form on an unlike site or along an unlike bond wasn't strained, though it can lie close in energy and have slopes of the other sign.", "notes": ["This host's stress is far from linear in a strain of 1%, so its elastic constants, and the volumes and slopes that rest on them, are rough.", "By the search it can also take the charge +2 and +3, at which it wasn't strained.", "All the methods share a supercell and k-point that needn't have the host's symmetry. Where an unpaired electron has nearly equal orbitals to choose from, that can pick one or turn the dipole.", "The series has no value for the charge +1 at a biaxial strain of -2% and a biaxial strain of -1%, since the whole supercell distorted, so the strained host may not be stable around it.", "The series has no value for the charge 0 at a biaxial strain of -2% and a biaxial strain of -1%, since the whole supercell distorted, so the strained host may not be stable around it.", "The series has no value for the charge -1 at a biaxial strain of -2% and a biaxial strain of -1%, since the whole supercell distorted, so the strained host may not be stable around it."], "host_crystal": {"space_group": "R-3c", "a_b_c_Å": {"HSE06": [5.359, 5.359, 13.07], "DD-r²SCAN": [5.341, 5.341, 13.046], "r²SCAN": [5.369, 5.369, 13.111]}, "volume_per_atom_Å3": {"HSE06": 10.83, "DD-r²SCAN": 10.74, "r²SCAN": 10.91}, "bulk_modulus_GPa": {"HSE06": 200, "DD-r²SCAN": 211, "r²SCAN": 200}, "elastic_constants_in_HSE06_GPa": {"C11": 333, "C12": 166, "C13": 95, "C14": 47, "C24": -47, "C33": 425, "C44": 115, "C56": 47, "C66": 83}, "band_gap_eV": {"HSE06": 5.46, "DD-r²SCAN": 6.22, "r²SCAN": 4.39}, "gap_under_pressure_meV_per_GPa": {"HSE06": -9.1, "DD-r²SCAN": -8.3, "r²SCAN": -5.9}, "dipole_to_add_per_unit_charge_for_the_conduction_band_in_HSE06_eV": [-3.9, -3.9, 2.6, 0.0, 0.0, 0.0]}, "states": [{"charge": 1, "net_spin_μB": 0, "structure_in_HSE06": {"point_group_within_0.1_Å": "1", "in_words": "One Hf has 5 O at 2.00 to 2.03 Å, and lies on a site of Al, which in the perfect crystal has 6 neighbours at a mean 1.90 Å. A site of O, which in the perfect crystal has 6 neighbours at a mean 2.42 Å, is empty, with 1 Hf at 1.84 Å, 1 Al at 1.87 Å, 1 La at 2.58 Å, 2 La at 2.76 to 2.77 Å and 1 La at 2.95 Å from its middle.", "nearest_atoms_Å": ["Hf 0.69 0.30 -0.53", "Al -1.93 -1.21 1.60", "O 0.46 -1.31 -1.69", "O 2.01 -0.71 0.59", "O 0.94 1.93 0.63", "O -0.61 1.34 -1.65", "O 2.23 0.93 -1.69", "La -2.03 1.93 0.56", "La 0.72 0.34 2.81", "La -2.05 -1.25 -1.69", "La 0.71 -2.87 0.56"]}, "Bader_charges_and_volumes_in_HSE06": "Hf +1.95 e and 13.9 Å³; the perfect host's Al +2.59 e and 3.1 Å³; the perfect host's La +2.19 e and 16.3 Å³; the perfect host's O -1.59 e and 11.6 Å³", "elastic_dipole_eV": {"HSE06": [15.4, 16.4, 15.2, 0.7, 2.0, -0.5], "DD-r²SCAN": [16.0, 17.3, 15.9, 0.8, 2.1, -0.6], "r²SCAN": [14.7, 16.2, 14.9, 0.9, 2.1, -0.8]}, "relaxation_volume_Å3": {"HSE06": 12.5, "DD-r²SCAN": 12.5, "r²SCAN": 12.2}, "relaxation_volume_with_the_Fermi_level_at_the_conduction_band_Å3": {"HSE06": 11.1, "DD-r²SCAN": 11.1, "r²SCAN": 11.3}, "slopes_of_the_formation_energy": {"meV_per_%_of_biaxial_strain": {"(0 0 1)": {"HSE06": -250, "DD-r²SCAN": -263, "r²SCAN": -243}}, "meV_per_%_of_strain_under_uniaxial_stress": {"[1 0 0]": {"HSE06": -43, "DD-r²SCAN": -46, "r²SCAN": -37}, "[1 1 0]": {"HSE06": -44, "DD-r²SCAN": -50, "r²SCAN": -41}, "[0 1 0]": {"HSE06": -78, "DD-r²SCAN": -89, "r²SCAN": -85}}}}, {"charge": 0, "net_spin_μB": 1, "structure_in_HSE06": {"point_group_within_0.04_Å": "1", "in_words": "One Hf has 5 O at 2.01 to 2.15 Å, and lies 0.20 Å from a site of Al, which in the perfect crystal has 6 neighbours at a mean 1.90 Å. A site of O, which in the perfect crystal has 6 neighbours at a mean 2.42 Å, is empty, with 1 Hf at 1.70 Å, 1 Al at 1.83 Å, 1 La at 2.56 Å, 2 La at 2.75 to 2.76 Å and 1 La at 2.94 Å from its middle. The largest moments, in μB, are 0.40 on Hf, 0.13 on La, 0.10 on La and 0.10 on La.", "nearest_atoms_Å": ["Hf 0.64 0.29 -0.48", "Al -1.85 -1.18 1.52", "O 2.04 -0.71 0.57", "O -0.60 1.36 -1.66", "O 0.56 -1.27 -1.84", "O 1.12 2.05 0.49", "O 2.25 0.94 -1.74", "La -1.97 1.93 0.53", "La -1.96 -1.25 -1.73", "La 0.78 0.37 2.75", "La 0.74 -2.86 0.49"]}, "Bader_charges_and_volumes_in_HSE06": "Hf +1.71 e and 14.1 Å³", "elastic_dipole_eV": {"HSE06": [14.7, 18.0, 14.8, 2.5, 1.7, 1.7], "DD-r²SCAN": [14.9, 18.8, 16.2, 2.9, 1.3, 1.7], "r²SCAN": [14.2, 17.4, 14.5, 2.5, 1.9, 1.0]}, "relaxation_volume_Å3": {"HSE06": 12.7, "DD-r²SCAN": 12.6, "r²SCAN": 12.3}, "slopes_of_the_formation_energy": {"meV_per_%_of_biaxial_strain": {"(0 0 1)": {"HSE06": -260, "DD-r²SCAN": -266, "r²SCAN": -252}}, "meV_per_%_of_strain_under_uniaxial_stress": {"[1 0 0]": {"HSE06": -15, "DD-r²SCAN": -15, "r²SCAN": -16}, "[1 1 0]": {"HSE06": -92, "DD-r²SCAN": -102, "r²SCAN": -79}, "[0 1 0]": {"HSE06": -65, "DD-r²SCAN": -71, "r²SCAN": -75}}}}, {"charge": -1, "net_spin_μB": 2, "structure_in_HSE06": {"point_group_within_0.04_Å": "1", "in_words": "One Hf has 4 O at 2.07 to 2.08 Å and 1 O at 2.26 Å, and lies 0.32 Å from a site of Al, which in the perfect crystal has 6 neighbours at a mean 1.90 Å. A site of O, which in the perfect crystal has 6 neighbours at a mean 2.42 Å, is empty, with 1 Hf at 1.58 Å, 1 Al at 1.77 Å, 1 La at 2.55 Å, 2 La at 2.74 to 2.75 Å and 1 La at 2.92 Å from its middle. The largest moments, in μB, are 0.76 on Hf, 0.26 on La, 0.21 on La and 0.18 on La.", "nearest_atoms_Å": ["Hf 0.59 0.27 -0.45", "Al -1.76 -1.14 1.46", "O 0.57 -1.24 -1.86", "O -0.48 1.45 -1.77", "O 2.22 -0.67 0.43", "O 1.13 2.03 0.51", "O 2.27 0.98 -1.78", "La -1.91 1.94 0.46", "La 0.82 0.37 2.70", "La -1.92 -1.23 -1.75", "La 0.82 -2.79 0.48"]}, "Bader_charges_and_volumes_in_HSE06": "Hf +1.53 e and 14.1 Å³", "elastic_dipole_eV": {"HSE06": [16.9, 16.4, 17.4, -0.5, 2.4, 1.1], "DD-r²SCAN": [17.6, 17.5, 18.3, -0.1, 2.6, 0.5], "r²SCAN": [15.6, 16.9, 16.5, -0.2, 3.0, 0.3]}, "relaxation_volume_Å3": {"HSE06": 13.5, "DD-r²SCAN": 13.5, "r²SCAN": 13.1}, "relaxation_volume_with_the_Fermi_level_at_the_conduction_band_Å3": {"HSE06": 15.0, "DD-r²SCAN": 14.8, "r²SCAN": 14.0}, "slopes_of_the_formation_energy": {"meV_per_%_of_biaxial_strain": {"(0 0 1)": {"HSE06": -255, "DD-r²SCAN": -270, "r²SCAN": -252}}, "meV_per_%_of_strain_under_uniaxial_stress": {"[1 0 0]": {"HSE06": -63, "DD-r²SCAN": -65, "r²SCAN": -48}, "[1 1 0]": {"HSE06": -53, "DD-r²SCAN": -56, "r²SCAN": -48}, "[0 1 0]": {"HSE06": -52, "DD-r²SCAN": -70, "r²SCAN": -73}}}}], "levels": [{"transition": "(+1/0)", "above_the_valence_band_eV": {"HSE06": 5.04, "DD-r²SCAN": 5.51, "r²SCAN": 4.16}, "growth_of_its_distance_from_the_valence_band_meV_per_GPa": {"HSE06": 1, "DD-r²SCAN": 1, "r²SCAN": 1}, "growth_of_its_distance_from_the_conduction_band_meV_per_GPa": {"HSE06": -10, "DD-r²SCAN": -9, "r²SCAN": -7}}, {"transition": "(0/-1)", "above_the_valence_band_eV": {"HSE06": 5.19, "DD-r²SCAN": 5.67, "r²SCAN": 4.3}, "growth_of_its_distance_from_the_valence_band_meV_per_GPa": {"HSE06": 5, "DD-r²SCAN": 5, "r²SCAN": 5}, "growth_of_its_distance_from_the_conduction_band_meV_per_GPa": {"HSE06": -14, "DD-r²SCAN": -14, "r²SCAN": -11}}], "agreement_of_the_methods": "Each of the defect's volumes and slopes has 3 methods. Of the 20 that aren't close to zero, they agree on every sign, and their range is a median 13% of the largest size. They agree on the order of the charges' volumes.", "series_in_HSE06": {"hydrostatic_pressure": {"volume_change_%": [-1.5, 0.0, 1.5], "pressure_GPa": [3.1, 0.0, -2.89], "band_gap_eV": [5.426, 5.456, 5.486], "charge_+1": {"change_in_formation_energy_meV": [238, 0, -233], "the_same_at_the_conduction_band_meV": [207, 0, -204], "mean_distance_from_Hf_to_its_5_nearest_O_Å": [2.002, 2.01, 2.018], "mean_distance_from_an_empty_site_of_O_to_its_neighbours_Å": [2.443, 2.46, 2.476]}, "charge_0": {"change_in_formation_energy_meV": [240, 0, -236], "mean_distance_from_Hf_to_its_5_nearest_O_Å": [2.052, 2.061, 2.07], "mean_distance_from_an_empty_site_of_O_to_its_neighbours_Å": [2.407, 2.423, 2.439]}, "charge_-1": {"change_in_formation_energy_meV": [254, 0, -251], "mean_distance_from_Hf_to_its_5_nearest_O_Å": [2.1, 2.11, 2.121], "mean_distance_from_an_empty_site_of_O_to_its_neighbours_Å": [2.369, 2.384, 2.399]}, "(+1/0)_above_the_valence_band_eV": [5.042, 5.04, 5.037], "(0/-1)_above_the_valence_band_eV": [5.208, 5.194, 5.179]}, "biaxial_strain_on_(0 0 1)": {"strain_%": [-2.0, -1.0, 0.0, 1.0, 2.0], "stress_GPa": [-9.81, -4.72, 0.0, 4.4, 8.5], "volume_change_per_unit_strain": 1.55, "band_gap_eV": [5.244, 5.36, 5.456, 5.516, 5.526], "rise_of_the_valence_top_beyond_its_mean_slope_meV": [13, 3, 0, 23, 87], "charge_+1": {"change_in_formation_energy_meV": [null, null, 0, -227, -413], "the_same_at_the_conduction_band_meV": [null, null, 0, -167, -343], "mean_distance_from_Hf_to_its_5_nearest_O_Å": [null, null, 2.01, 2.019, 2.028], "mean_distance_from_an_empty_site_of_O_to_its_neighbours_Å": [null, null, 2.46, 2.477, 2.496]}, "charge_0": {"change_in_formation_energy_meV": [null, null, 0, -269, -548], "mean_distance_from_Hf_to_its_5_nearest_O_Å": [null, null, 2.061, 2.071, 2.082], "mean_distance_from_an_empty_site_of_O_to_its_neighbours_Å": [null, null, 2.423, 2.44, 2.458]}, "charge_-1": {"change_in_formation_energy_meV": [null, null, 0, -291, -643], "mean_distance_from_Hf_to_its_5_nearest_O_Å": [null, null, 2.11, 2.122, 2.134], "mean_distance_from_an_empty_site_of_O_to_its_neighbours_Å": [null, null, 2.384, 2.4, 2.417]}, "(+1/0)_above_the_valence_band_eV": [null, null, 5.04, 4.998, 4.905], "(0/-1)_above_the_valence_band_eV": [null, null, 5.194, 5.172, 5.099]}, "uniaxial_stress_along_[1 0 0]_unless_another_is_named": {"strain_%": [-1.0, 0.0, 1.0], "stress_GPa": [-2.82, 0.0, 3.0], "volume_change_per_unit_strain": 0.34, "band_gap_eV": [4.99, 5.456, 5.163], "rise_of_the_valence_top_beyond_its_mean_slope_meV": [78, 0, 32], "charge_+1": {"direction": ["[1 0 0]", null, "[0 1 0]"], "change_in_formation_energy_meV": [112, 0, -52], "the_same_at_the_conduction_band_meV": [-355, 0, -346], "mean_distance_from_Hf_to_its_5_nearest_O_Å": [2.008, 2.01, 2.013], "mean_distance_from_an_empty_site_of_O_to_its_neighbours_Å": [2.458, 2.46, 2.467]}, "charge_0": {"direction": ["[1 0 0]", null, "[1 1 0]"], "change_in_formation_energy_meV": [10, 0, -75], "mean_distance_from_Hf_to_its_5_nearest_O_Å": [2.057, 2.061, 2.062], "mean_distance_from_an_empty_site_of_O_to_its_neighbours_Å": [2.424, 2.423, 2.427]}, "charge_-1": {"direction": ["[0 1 0]", null, "[1 0 0]"], "change_in_formation_energy_meV": [-7, 0, -95], "mean_distance_from_Hf_to_its_5_nearest_O_Å": [2.108, 2.11, 2.112], "mean_distance_from_an_empty_site_of_O_to_its_neighbours_Å": [2.376, 2.384, 2.386]}, "(+1/0)_above_the_valence_band_eV": [4.938, 5.04, 5.017], "(0/-1)_above_the_valence_band_eV": [5.178, 5.194, 5.175], "notes": ["At -1% and +1%, (0/-1) lies in the conduction band, so the charge -1 isn't stable in the gap there, though the supercell holds it."]}}, "run_times": ["HSE06 relaxation and search for lower states of the perfect supercell, in the DFT code (160 atoms): 37 s on one H200.", "HSE06 relaxation and search for lower states, in the DFT code, 3 runs (159 atoms): 36 to 57 s each on one H100.", "HSE06 relaxations and searches for lower states under strain of the perfect supercell, in the DFT code, 5 runs (160 atoms): 50 to 96 s each on one H200.", "HSE06 relaxations and searches for lower states under strain, in the DFT code, 3 runs (159 atoms): 219 to 362 s each on one H100.", "DD-r²SCAN relaxation and search for lower states of the perfect supercell, in the DFT code (160 atoms): 49 s on one H200.", "DD-r²SCAN relaxation and search for lower states, in the DFT code, 3 runs (159 atoms): 51 to 63 s each on one H100.", "r²SCAN relaxation and search for lower states of the perfect supercell, in the DFT code (160 atoms): 339 s on 8 vCPUs (AMD EPYC).", "r²SCAN relaxation and search for lower states, in the DFT code, 3 runs (159 atoms): 410 to 503 s each on 8 vCPUs (AMD EPYC 9755)."]}